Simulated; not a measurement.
{"subject": "Segregation of F to the Σ5 (210)[001] symmetric tilt boundary of Cu (fcc)", "series": ["Guests at the Σ5 (210)[001] symmetric tilt boundary of Cu (fcc), in which the guest changes", "F at the grain boundaries of Cu (fcc), in which the boundary changes", "F at the Σ5 (210)[001] symmetric tilt boundary of fcc metals, in which the host changes"], "method": "Plane-wave PAW r²SCAN, at a cutoff of 570 eV, with no spin–orbit coupling, zero-point energy or entropy. The periodic cell has 180 sites and one guest for every 0.86 nm² of the boundary, 8.8 Å from its images. Its size is fixed, and its second boundary, whose atoms are held, is 12.3 Å away. The learned potential PET-MAD proposed forms at the boundary from 47 starts. r²SCAN relaxed 7 of those forms, mostly the likeliest to be lowest. The perfect crystal, in a cell of 108 sites, was searched likewise. The starts had the guest both on sites and in holes, and an atom that it replaces goes to the perfect crystal. A guest beside a vacancy wasn't tried, and a large one may lie lower there. Relaxations ran to 0.015 eV/Å, looser than the program's default, on 4 k-points with a Gaussian smearing of 0.25 eV. Each energy is a single point on 27 k-points, at a smearing of 0.15 eV, with a search for lower electronic states, extrapolated to no smearing. In those the program solves a few k-points and interpolates to the rest, which isn't its default, and the search's trials take a coarser mesh. The other cells' meshes are about as dense. The other methods are such single points on r²SCAN's lowest structures, scaled to their own volume of Cu: PBEsol (510 eV, lengths × 0.9964) and RPBE (510 eV, lengths × 1.0269). Neighbours are an element's atoms up to 1.25 times as far as its nearest. A segregation energy is a form's energy less that of the guest's lowest form in the perfect crystal, so a negative one means that the boundary binds it. Whether the guest would dissolve or precipitate isn't tested.", "known_errors": "In our tests on 14 cases in metals, twice the area moved the lowest segregation energy by 0.04 eV on average (6% of the mean size, and at most 0.20 eV), and the change in the work of separation by 0.05 eV on average (5% of the mean size, and at most 0.39 eV). Harder searches on other potentials found a form over 0.05 eV lower, in the bulk or at the boundary, in none of 40 random cases, and on the faces in 1 of 40.", "lab_check": "This sort missed its lab check, of segregation energies in metals. Differences between guests' enthalpies in one metal were off by 0.43 eV, or 139% of their measured size. The median of three of our higher-energy boundaries stood for a polycrystal. Ours is the lowest site's energy at 0 K, while a measurement is made hot, and averages over many sites.", "clean_boundary": {"method": "r²SCAN", "crystal": "fcc", "sigma": 5, "disorientation_deg": 36.87, "energy_J_m2": 0.999, "excess_volume_A": 0.35, "work_of_separation_J_m2": 2.86, "roomiest_hole_radius_A": 2.02, "roomiest_hole_radius_in_the_bulk_A": 1.79, "repeat_in_coincidence_cells": 1, "found_by": "A search of 1,082 trials on interatomic potentials, ranked by the learned PET-MAD, varied the grains' slide, the boundary's number of atoms and its repeat, at the crystal's composition. r²SCAN relaxed the lowest candidates, and this is the lowest of those that ended soundly, or the simplest that ties with it."}, "in_the_perfect_crystal": [{"form": "in place of Cu", "r²SCAN": {"site_without_the_guest": {"neighbours": "12 Cu at a mean 2.53 Å", "Voronoi_volume_A3": 11.4}, "guest_off_that_site_A": 0.41, "guest_to_neighbours_A": {"Cu": [2.27, 2.3, 2.31, 2.34, 2.56, 2.56, 2.62, 2.62, 2.81, 2.83, 2.84]}, "guest_Voronoi_volume_A3": 11.7, "largest_move_of_the_host_A": 0.05, "guest_Bader_charge_e": -0.75}}, {"form": "interstitial", "r²SCAN": {"nearest_site_of_the_clean_cell_A": 1.54, "guest_to_neighbours_A": {"Cu": [1.92, 1.92, 1.93, 1.93]}, "guest_Voronoi_volume_A3": 9.8, "largest_move_of_the_host_A": 0.38, "guest_Bader_charge_e": -0.76, "above_the_lowest_eV": 0.9}}], "at_the_boundary": [{"form": "in place of Cu, 0.8 Å from the plane", "such_places_per_nm2": 13.99, "r²SCAN": {"site_without_the_guest": {"neighbours": "10 Cu at a mean 2.49 Å", "Voronoi_volume_A3": 11.8}, "guest_off_that_site_A": 0.79, "guest_to_neighbours_A": {"Cu": [1.98, 2.19, 2.2, 2.22]}, "guest_Voronoi_volume_A3": 12.3, "largest_move_of_the_host_A": 0.31, "guest_Bader_charge_e": -0.77, "segregation_energy_eV": -1.12}}, {"form": "interstitial, on the plane", "such_places_per_nm2": 13.99, "r²SCAN": {"nearest_site_of_the_clean_cell_A": 1.57, "guest_to_neighbours_A": {"Cu": [2.08, 2.11, 2.11, 2.11, 2.11]}, "guest_Voronoi_volume_A3": 11.0, "largest_move_of_the_host_A": 0.55, "guest_Bader_charge_e": -0.77, "segregation_energy_eV": -0.93}}, {"form": "near a site of Cu, whose atom it has pushed into a hole, 2.4 Å from the plane", "such_places_per_nm2": 13.99, "r²SCAN": {"site_without_the_guest": {"neighbours": "11 Cu at a mean 2.55 Å", "Voronoi_volume_A3": 12.5}, "guest_off_that_site_A": 0.75, "guest_to_neighbours_A": {"Cu": [2.06, 2.1, 2.28, 2.32, 2.44, 2.49, 2.49]}, "guest_Voronoi_volume_A3": 10.6, "largest_move_of_the_host_but_for_the_pushed_atom_A": 0.28, "guest_Bader_charge_e": -0.77, "segregation_energy_eV": -0.53}}, {"form": "in place of Cu, 0.8 Å from the plane", "such_places_per_nm2": 13.99, "r²SCAN": {"site_without_the_guest": {"neighbours": "11 Cu at a mean 2.55 Å", "Voronoi_volume_A3": 12.5}, "guest_off_that_site_A": 0.87, "guest_to_neighbours_A": {"Cu": [2.2, 2.23, 2.28, 2.32, 2.55, 2.59]}, "guest_Voronoi_volume_A3": 12.8, "largest_move_of_the_host_A": 0.13, "guest_Bader_charge_e": -0.76, "segregation_energy_eV": -0.52}}, {"form": "in place of Cu, on the plane (the roomiest site)", "such_places_per_nm2": 7.0, "r²SCAN": {"site_without_the_guest": {"neighbours": "12 Cu at a mean 2.63 Å", "Voronoi_volume_A3": 13.3}, "guest_off_that_site_A": 1.08, "guest_to_neighbours_A": {"Cu": [2.12, 2.12, 2.17, 2.17]}, "guest_Voronoi_volume_A3": 13.8, "largest_move_of_the_host_A": 0.16, "guest_Bader_charge_e": -0.76, "segregation_energy_eV": -0.5}}, {"form": "in place of Cu, 2.9 Å from the plane (the tightest site)", "such_places_per_nm2": 13.99, "r²SCAN": {"site_without_the_guest": {"neighbours": "12 Cu at a mean 2.53 Å", "Voronoi_volume_A3": 11.4}, "guest_off_that_site_A": 0.96, "guest_to_neighbours_A": {"Cu": [2.09, 2.1, 2.11, 2.46, 2.51]}, "guest_Voronoi_volume_A3": 12.5, "largest_move_of_the_host_A": 1.16, "guest_Bader_charge_e": -0.76, "segregation_energy_eV": -0.29}}], "lowest_form": {"segregation_energy_eV": {"r²SCAN": -1.12, "PBEsol": -1.06, "RPBE": -0.97}, "agreement": "The methods agree on the sign. In r²SCAN, PBEsol and RPBE the boundary binds the guest. They span 0.15 eV, or 13% of the largest."}, "cohesion": {"method": "The cell is parted at the weakest cut that was found for the clean boundary (others may be as weak) by 13 Å of vacuum, with a dipole correction, and relaxed. The change in the work of separation is the guest's energy on the faces less that in its lowest form at the boundary (Rice and Wang's measure), so a positive one strengthens it and a negative one embrittles it. This is ideal brittle parting, with no plasticity, and it matters only as far as the guest gathers there. r²SCAN relaxed 4 of the potential's forms on the faces.", "lab_check": "This sort passed its lab check, of the sign of a guest's effect on cohesion in metals. Most of those measurements are loose, and the size of the change is unchecked.", "with_the_guest_in_its_lowest_form_on_or_just_under_either_face": {"form": "added, 1.1 Å beyond the outermost plane of a face", "r²SCAN": {"guest_to_neighbours_A": {"Cu": [2.06, 2.06, 2.15]}, "largest_move_of_the_host_A": 0.12, "guest_Bader_charge_e": -0.74, "change_in_work_function_eV": 0.25, "segregation_energy_eV": -2.72}, "change_in_work_of_separation_eV_per_guest": {"r²SCAN": -1.6, "PBEsol": -1.72, "RPBE": -1.52}, "at_this_coverage": {"r²SCAN": {"J_m2": -0.3, "percent_of_the_clean_work": -10.5}}, "agreement": "The methods agree on the sign. In r²SCAN, PBEsol and RPBE it lowers the work of separation of the boundary. They span 0.20 eV, or 12% of the largest."}, "with_the_guest_left_where_that_cut_finds_it": {"form": "1.2 Å beyond the outermost plane of a face, with one Cu site left empty on the other face", "r²SCAN": {"site_without_the_guest": {"neighbours": "6 Cu at a mean 2.46 Å"}, "guest_to_neighbours_A": {"Cu": [1.91, 2.0]}, "largest_move_of_the_host_A": 0.12, "guest_Bader_charge_e": -0.73, "change_in_work_function_eV": 0.37, "segregation_energy_eV": -2.53}, "change_in_work_of_separation_eV_per_guest": {"r²SCAN": -1.41, "PBEsol": -1.55, "RPBE": -1.42}, "at_this_coverage": {"r²SCAN": {"J_m2": -0.26, "percent_of_the_clean_work": -9.2}}, "agreement": "The methods agree on the sign. In r²SCAN, PBEsol and RPBE it lowers the work of this parting, which isn't the easiest. They span 0.14 eV, or 9% of the largest."}}, "structure": {"about": "The lowest form at the boundary, relaxed in r²SCAN, in Å, from the guest outwards. The boundary is normal to z.", "cell": [[10.727, 0.0, 0.0], [3.576, 7.995, 0.0], [0.0, 0.0, 24.686]], "atoms": "F 0.00 0.00 0.00; Cu 0.01 -0.87 1.78; Cu 1.81 0.85 -0.88; Cu -1.82 0.84 -0.88; Cu -0.01 2.03 0.89; Cu -0.01 0.02 -2.55; Cu 1.76 -1.60 -1.71; Cu -1.76 -1.61 -1.69; Cu 0.00 2.45 -1.76; Cu -1.87 -2.41 0.84; Cu 1.76 0.83 2.52; Cu -1.77 0.83 2.51; Cu 1.89 -2.43 0.84; Cu 0.02 -3.13 -0.80; Cu 3.57 -0.77 -0.30; Cu -3.58 -0.78 -0.30; Cu 1.82 3.26 -0.30; Cu -1.83 3.26 -0.31; Cu 3.57 1.66 0.84; Cu -3.57 1.66 0.84; Cu 0.03 -3.20 2.49; Cu 0.00 -2.38 -3.30; Cu 1.77 1.62 -3.32; Cu -1.78 1.61 -3.32; Cu -1.75 -1.63 3.35; Cu 1.75 -1.61 3.37; Cu 3.54 -0.76 1.96; Cu -3.56 -0.78 1.96; Cu -0.01 0.00 4.15; Cu -0.01 2.41 3.41; Cu 1.82 3.24 1.98; Cu -1.85 3.25 1.98; Cu 3.56 0.02 -2.57; Cu -3.57 0.02 -2.57; Cu -1.78 -0.79 -4.12; Cu 1.77 -0.79 -4.12; Cu 3.58 2.39 -1.74; Cu -3.59 2.39 -1.74; Cu 3.56 -3.17 -0.89; Cu -3.59 -3.18 -0.85; Cu 0.00 0.82 -4.95; Cu -1.77 -3.95 -2.57; Cu 1.77 -3.97 -2.57; Cu 0.00 3.23 -4.15; Cu 3.56 -3.17 2.57; Cu 3.56 -2.38 -3.34; Cu -3.57 -2.38 -3.32; Cu -3.60 -3.19 2.53; Cu 3.58 2.37 3.41; Cu 5.36 0.82 -0.84; Cu -3.58 2.37 3.42; Cu 1.77 1.60 4.99; Cu 3.56 0.02 4.24; Cu -3.57 0.01 4.23; Cu -1.78 1.60 4.99; Cu 0.00 -2.40 4.99; Cu -5.37 -1.61 -1.74; Cu -5.39 -2.31 0.84; Cu -0.01 -1.59 -5.73; Cu 5.36 0.80 2.51; Cu -1.78 -3.97 4.25; Cu 1.78 -3.98 4.25; Cu -1.78 -0.80 5.78; Cu 1.77 -0.80 5.79; Cu 1.78 -3.18 -4.95; Cu -1.78 -3.18 -4.95; Cu 3.57 0.81 -4.95; Cu -3.57 0.82 -4.94; Cu 5.36 3.23 -0.30; Cu 3.57 3.21 -4.14; Cu -3.59 3.21 -4.14; Cu -1.79 2.42 -5.72; Cu 1.78 2.41 -5.73; Cu 5.36 1.61 -3.33; Cu -5.37 -1.61 3.39; Cu 5.38 3.20 1.97; Cu -3.56 -2.39 4.98; Cu 3.56 -2.39 5.00; Cu 0.00 3.21 5.81; Cu 0.00 0.80 6.59; Cu -1.79 0.02 -6.53; Cu 1.78 0.02 -6.54; Cu -5.37 -0.79 -4.13; Cu -3.57 -1.58 -5.72; Cu 3.57 -1.58 -5.73; Cu -5.38 -3.96 -2.59; Cu 5.36 1.59 5.00; Cu 0.00 1.62 -7.35; Cu 3.57 3.19 5.81; Cu -3.58 3.20 5.81; Cu -3.57 0.80 6.61; Cu 3.57 0.80 6.61; Cu -1.79 -3.19 6.62; Cu 0.00 -1.59 7.39; Cu 1.78 -3.19 6.62; Cu 0.00 -3.98 -6.55; Cu -5.38 -3.97 4.26; Cu 1.78 -2.38 -7.36; Cu -1.79 -2.38 -7.36; Cu -5.37 -0.80 5.80; Cu -5.37 -3.18 -4.96; Cu 1.78 2.40 7.39; Cu -1.79 2.41 7.39; Cu 0.00 -0.80 -8.11; Cu 5.36 2.41 -5.73; Cu 3.57 1.61 -7.35; Cu -3.58 1.62 -7.35; Cu -3.57 -1.59 7.39; Cu 3.57 -1.59 7.39; Cu -1.79 0.01 8.20; Cu 1.78 0.01 8.20; Cu 3.57 -3.98 -6.54; Cu -3.58 -3.97 -6.55; Cu 5.36 0.02 -6.54; Cu 3.57 -0.80 -8.11; Cu -3.58 -0.80 -8.11; Cu -1.79 3.20 -8.11; Cu 1.78 3.20 -8.11; Cu -5.37 -3.18 6.62; Cu 0.00 -3.99 8.21; Cu 0.00 1.61 9.01; Cu 1.79 0.84 -8.95; Cu -1.79 0.84 -8.95; Cu -5.37 -2.38 -7.35; Cu 5.36 2.40 7.39; Cu 0.00 -3.16 -8.95; Cu 1.79 -2.39 9.02; Cu -1.79 -2.38 9.02; Cu 3.57 -3.98 8.21; Cu -3.58 -3.98 8.21; Cu 5.36 0.01 8.20; Cu 0.00 -0.80 9.77; Cu 3.57 1.61 9.02; Cu -3.57 1.61 9.01; Cu 1.79 -1.60 -9.84; Cu -1.79 -1.60 -9.84; Cu 0.00 2.40 -9.84; Cu 3.57 -3.16 -8.95; Cu -3.58 -3.16 -8.95; Cu 5.36 3.20 -8.11; Cu 0.00 -0.01 -10.38; Cu 1.78 3.19 9.77; Cu -3.58 -0.80 9.77; Cu -1.79 3.19 9.77; Cu 3.57 -0.80 9.77; Cu 5.36 0.84 -8.95; Cu 3.57 2.40 -9.84; Cu -3.58 2.40 -9.84; Cu -5.36 -2.38 9.02; Cu -1.79 0.84 10.61; Cu 1.78 0.84 10.61; Cu 3.57 -0.01 -10.38; Cu -3.58 -0.01 -10.38; Cu 0.00 -3.16 10.61; Cu 1.79 3.99 -10.38; Cu -1.79 3.99 -10.38; Cu -5.37 -1.60 -9.84; Cu 5.36 3.19 9.77; Cu 3.57 -3.16 10.61; Cu -3.58 -3.16 10.61; Cu 1.79 -1.60 11.50; Cu -1.79 -1.60 11.50; Cu 0.00 2.40 11.50; Cu 1.79 1.54 -11.51; Cu -1.79 1.54 -11.51; Cu 0.00 -2.46 -11.51; Cu 5.36 0.83 10.61; Cu 0.00 -0.01 12.04; Cu 3.57 2.40 11.50; Cu -3.58 2.40 11.50; Cu 3.57 -2.46 -11.51; Cu -3.58 -2.46 -11.51; Cu 5.36 3.99 -10.38; Cu 3.57 -0.01 12.04; Cu -3.58 -0.01 12.04; Cu -5.37 -1.60 11.50; Cu 5.36 1.54 -11.51; Cu 1.79 3.99 12.04; Cu -1.79 3.99 12.04; Cu 5.36 3.99 12.04"}, "run_times": ["relaxations with the learned potential PET-MAD, which propose the guest's sites, 3 runs (108 to 180 atoms): 140 to 660 s each on 16 vCPUs (AMD EPYC, Intel Xeon).", "r²SCAN relaxation, 5 runs (108 to 109 atoms): 110 to 409 s each on 8 vCPUs (AMD EPYC).", "r²SCAN single point, with a search for lower electronic states, in the DFT code, 5 runs (108 to 181 atoms): 37 to 78 s each on one H100.", "r²SCAN single point, with a search for lower electronic states, in the DFT code, 9 runs (109 to 181 atoms): 39 to 128 s each on one H200.", "PBEsol stresses of the perfect crystal, for its lattice, in the DFT code (1 atoms): 4 s on 16 vCPUs (AMD EPYC).", "PBEsol single point, with a search for lower electronic states, in the DFT code, 4 runs (108 to 180 atoms): 25 to 39 s each on one H100.", "RPBE stresses of the perfect crystal, for its lattice, in the DFT code (1 atoms): 5 s on 16 vCPUs (AMD EPYC).", "RPBE single point, with a search for lower electronic states, in the DFT code, 2 runs (108 atoms): 25 to 30 s each on one H100.", "r²SCAN relaxation (180 atoms): 266 s on 16 vCPUs (AMD EPYC).", "r²SCAN relaxation, 12 runs (180 to 181 atoms): 13 to 26 s each on one H200.", "r²SCAN relaxation, 5 runs (180 to 181 atoms): 13 to 22 s each on one H100.", "RPBE single point, with a search for lower electronic states, in the DFT code, 5 runs (180 to 181 atoms): 37 to 56 s each on one H200.", "PBEsol single point, with a search for lower electronic states, in the DFT code, 3 runs (180 to 181 atoms): 47 to 49 s each on one H200."]}